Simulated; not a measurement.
{"subject": "Segregation of Cu to the Σ17 (530)[001] symmetric tilt boundary of Mo (bcc)", "series": ["Guests at the Σ17 (530)[001] symmetric tilt boundary of Mo (bcc), in which the guest changes", "Cu at the grain boundaries of Mo (bcc), in which the boundary changes", "Cu at the Σ17 (530)[001] symmetric tilt boundary of bcc metals, in which the host changes"], "method": "Plane-wave PAW r²SCAN, at a cutoff of 450 eV, with no spin–orbit coupling, zero-point energy or entropy. The periodic cell has 144 sites and one guest for every 0.87 nm² of the boundary, 9.5 Å from its images. Its size is fixed, and its second boundary, whose atoms are held, is 13.2 Å away. The learned potential PET-MAD proposed forms at the boundary from 22 starts. r²SCAN relaxed 6 of those forms, mostly the likeliest to be lowest. The perfect crystal, in a cell of 128 sites, was searched likewise. The starts had the guest both on sites and in holes, and an atom that it replaces goes to the perfect crystal. A guest beside a vacancy wasn't tried, and a large one may lie lower there. Relaxations ran to 0.015 eV/Å, looser than the program's default, on 4 k-points with a Gaussian smearing of 0.25 eV. Each energy is a single point on 25 k-points, at a smearing of 0.15 eV, with a search for lower electronic states, extrapolated to no smearing. In those the program solves a few k-points and interpolates to the rest, which isn't its default, and the search's trials take a coarser mesh. The other cells' meshes are about as dense. The other methods are such single points on r²SCAN's lowest structures, scaled to their own volume of Mo: PBEsol (360 eV, lengths × 0.9932) and RPBE (360 eV, lengths × 1.008). Neighbours are an element's atoms up to 1.25 times as far as its nearest. A segregation energy is a form's energy less that of the guest's lowest form in the perfect crystal, so a negative one means that the boundary binds it. Whether the guest would dissolve or precipitate isn't tested.", "known_errors": "In our tests on 14 cases in metals, twice the area moved the lowest segregation energy by 0.04 eV on average (6% of the mean size, and at most 0.20 eV), and the change in the work of separation by 0.05 eV on average (5% of the mean size, and at most 0.39 eV). Harder searches on other potentials found a form over 0.05 eV lower, in the bulk or at the boundary, in none of 40 random cases, and on the faces in 1 of 40.", "lab_check": "This sort missed its lab check, of segregation energies in metals. Differences between guests' enthalpies in one metal were off by 0.43 eV, or 139% of their measured size. The median of three of our higher-energy boundaries stood for a polycrystal. Ours is the lowest site's energy at 0 K, while a measurement is made hot, and averages over many sites.", "clean_boundary": {"method": "r²SCAN", "crystal": "bcc", "sigma": 17, "disorientation_deg": 28.07, "energy_J_m2": 2.053, "excess_volume_A": 0.22, "work_of_separation_J_m2": 4.55, "roomiest_hole_radius_A": 2.0, "roomiest_hole_radius_in_the_bulk_A": 1.76, "repeat_in_coincidence_cells": 1, "found_by": "A search of 2,924 trials on interatomic potentials, ranked by the learned PET-MAD, varied the grains' slide, the boundary's number of atoms and its repeat, at the crystal's composition. r²SCAN relaxed the lowest candidates, and this is the lowest of those that ended soundly, or the simplest that ties with it."}, "in_the_perfect_crystal": [{"form": "in place of Mo", "r²SCAN": {"site_without_the_guest": {"neighbours": "14 Mo at a mean 2.91 Å", "Voronoi_volume_A3": 15.6}, "guest_to_neighbours_A": {"Mo": [2.74, 2.75, 2.75, 2.75, 2.75, 2.75, 2.75, 2.75, 3.1, 3.1, 3.1, 3.1, 3.1, 3.1]}, "guest_Voronoi_volume_A3": 15.7, "largest_move_of_the_host_A": 0.05, "guest_Bader_charge_e": -0.36}}], "at_the_boundary": [{"form": "in place of Mo, 0.5 Å from the plane", "such_places_per_nm2": 6.91, "r²SCAN": {"site_without_the_guest": {"neighbours": "8 Mo at a mean 2.73 Å", "Voronoi_volume_A3": 15.9}, "guest_to_neighbours_A": {"Mo": [2.46, 2.47, 2.65, 2.68, 2.82, 2.83, 2.91, 2.93, 3.01, 3.02, 3.06]}, "guest_Voronoi_volume_A3": 15.6, "largest_move_of_the_host_A": 0.21, "guest_Bader_charge_e": -0.54, "segregation_energy_eV": -0.93}}, {"form": "in place of Mo, 1.6 Å from the plane (the tightest site)", "such_places_per_nm2": 6.91, "r²SCAN": {"site_without_the_guest": {"neighbours": "8 Mo at a mean 2.71 Å", "Voronoi_volume_A3": 15.4}, "guest_to_neighbours_A": {"Mo": [2.46, 2.5, 2.58, 2.7, 2.71, 2.74, 2.86, 2.89, 3.04, 3.05]}, "guest_Voronoi_volume_A3": 15.2, "largest_move_of_the_host_A": 0.24, "guest_Bader_charge_e": -0.52, "segregation_energy_eV": -0.58}}, {"form": "in place of Mo, 1.9 Å from the plane", "such_places_per_nm2": 6.91, "r²SCAN": {"site_without_the_guest": {"neighbours": "14 Mo at a mean 2.96 Å", "Voronoi_volume_A3": 16.7}, "guest_to_neighbours_A": {"Mo": [2.67, 2.67, 2.77, 2.81, 2.81, 2.86, 2.88, 2.95, 3.07, 3.08, 3.14, 3.21, 3.31, 3.33]}, "guest_Voronoi_volume_A3": 16.9, "largest_move_of_the_host_A": 0.17, "guest_Bader_charge_e": -0.34, "segregation_energy_eV": -0.37}}, {"form": "in place of Mo, 3.0 Å from the plane", "such_places_per_nm2": 6.91, "r²SCAN": {"site_without_the_guest": {"neighbours": "14 Mo at a mean 2.93 Å", "Voronoi_volume_A3": 16.2}, "guest_to_neighbours_A": {"Mo": [2.68, 2.72, 2.79, 2.79, 2.86, 2.87, 2.88, 2.89, 2.92, 3.07, 3.12, 3.13, 3.27, 3.29]}, "guest_Voronoi_volume_A3": 16.6, "largest_move_of_the_host_A": 0.34, "guest_Bader_charge_e": -0.34, "segregation_energy_eV": -0.3}}, {"form": "interstitial, 0.5 Å from the plane", "such_places_per_nm2": 6.91, "r²SCAN": {"nearest_site_of_the_clean_cell_A": 1.53, "guest_to_neighbours_A": {"Mo": [2.31, 2.31, 2.57, 2.59, 2.6, 2.62, 2.64, 2.69, 2.88]}, "guest_Voronoi_volume_A3": 13.1, "largest_move_of_the_host_A": 0.79, "guest_Bader_charge_e": -0.76, "segregation_energy_eV": -0.29}}, {"form": "in place of Mo, 0.7 Å from the plane (the roomiest site)", "such_places_per_nm2": 6.91, "r²SCAN": {"site_without_the_guest": {"neighbours": "13 Mo at a mean 2.99 Å", "Voronoi_volume_A3": 17.6}, "guest_off_that_site_A": 0.31, "guest_to_neighbours_A": {"Mo": [2.66, 2.69, 2.76, 2.79, 2.81, 2.83, 2.86, 2.93, 2.93, 3.21, 3.26, 3.3]}, "guest_Voronoi_volume_A3": 17.2, "largest_move_of_the_host_A": 0.21, "guest_Bader_charge_e": -0.35, "segregation_energy_eV": -0.25}}], "lowest_form": {"segregation_energy_eV": {"r²SCAN": -0.93, "PBEsol": -0.8, "RPBE": -0.77}, "agreement": "The methods agree on the sign. In r²SCAN, PBEsol and RPBE the boundary binds the guest. They span 0.16 eV, or 17% of the largest."}, "cohesion": {"method": "The cell is parted at the weakest cut that was found for the clean boundary (others may be as weak) by 13 Å of vacuum, with a dipole correction, and relaxed. The change in the work of separation is the guest's energy on the faces less that in its lowest form at the boundary (Rice and Wang's measure), so a positive one strengthens it and a negative one embrittles it. This is ideal brittle parting, with no plasticity, and it matters only as far as the guest gathers there. r²SCAN relaxed 3 of the potential's forms on the faces.", "lab_check": "This sort passed its lab check, of the sign of a guest's effect on cohesion in metals. Most of those measurements are loose, and the size of the change is unchecked.", "with_the_guest_in_its_lowest_form_on_or_just_under_either_face": {"form": "in place of Mo, in the outermost plane of a face", "r²SCAN": {"site_without_the_guest": {"neighbours": "7 Mo at a mean 2.79 Å"}, "guest_to_neighbours_A": {"Mo": [2.59, 2.59, 2.68, 2.68, 2.89, 3.08, 3.09, 3.11]}, "largest_move_of_the_host_A": 0.08, "guest_Bader_charge_e": -0.38, "change_in_work_function_eV": 0.03, "segregation_energy_eV": -1.66}, "change_in_work_of_separation_eV_per_guest": {"r²SCAN": -0.73, "PBEsol": -0.82, "RPBE": -0.85}, "at_this_coverage": {"r²SCAN": {"J_m2": -0.13, "percent_of_the_clean_work": -3.0}}, "agreement": "The methods agree on the sign. In r²SCAN, PBEsol and RPBE it lowers the work of separation of the boundary. They span 0.12 eV, or 14% of the largest."}, "with_the_guest_left_where_that_cut_finds_it": "the same form"}, "structure": {"about": "The lowest form at the boundary, relaxed in r²SCAN, in Å, from the guest outwards. The boundary is normal to z.", "cell": [[9.452, 0.0, 0.0], [4.726, 9.186, 0.0], [0.0, 0.0, 26.369]], "atoms": "Cu 0.00 0.00 0.00; Mo 1.27 0.57 -2.03; Mo -1.33 0.40 2.04; Mo 1.57 -2.13 0.05; Mo -1.67 -2.10 -0.11; Mo 1.82 0.38 2.11; Mo -1.88 0.54 -2.05; Mo 0.59 2.56 1.25; Mo -0.32 -1.60 -2.44; Mo 0.27 -1.75 2.44; Mo -0.54 2.66 -1.31; Mo 3.06 0.11 0.00; Mo -3.24 0.14 0.00; Mo -2.57 2.60 1.30; Mo 2.62 2.71 -1.37; Mo 2.81 -1.61 -2.50; Mo -2.85 -1.75 2.47; Mo 0.34 0.93 4.14; Mo -0.38 1.11 -4.13; Mo -0.58 -4.32 -1.07; Mo -3.48 -1.62 -2.50; Mo 0.60 -4.43 1.06; Mo 3.44 -1.78 2.49; Mo 3.74 2.59 1.27; Mo -1.15 3.08 3.59; Mo 4.42 0.56 -2.05; Mo 1.18 -1.05 -4.68; Mo -4.49 0.38 2.10; Mo 1.14 -3.73 -3.10; Mo -1.22 -1.24 4.68; Mo 1.15 3.25 -3.62; Mo -2.79 0.94 4.14; Mo 2.76 1.12 -4.15; Mo 1.99 3.07 3.58; Mo -1.15 -3.91 3.11; Mo -1.96 -1.05 -4.69; Mo -4.78 -2.09 -0.05; Mo -2.56 -4.42 1.07; Mo 1.93 -1.25 4.70; Mo -2.00 3.24 -3.61; Mo -2.01 -3.73 -3.10; Mo 2.00 -3.90 3.11; Mo 3.51 0.94 4.17; Mo -3.54 1.11 -4.15; Mo -3.73 -4.33 -1.08; Mo -0.40 -3.20 -5.23; Mo 0.38 -3.39 5.22; Mo 4.30 3.25 -3.62; Mo 5.77 2.72 -1.36; Mo -4.37 -1.25 4.69; Mo -4.30 -3.91 3.10; Mo -1.20 1.46 6.31; Mo 1.18 1.67 -6.32; Mo 2.75 -3.20 -5.24; Mo 1.95 1.46 6.31; Mo 0.38 3.62 5.76; Mo -2.77 -3.40 5.23; Mo -1.97 1.67 -6.32; Mo -0.40 -0.50 -6.85; Mo 0.37 -0.70 6.84; Mo -0.41 3.82 -5.76; Mo 5.14 3.07 3.59; Mo -5.12 -1.05 -4.69; Mo -5.16 -3.74 -3.10; Mo -3.55 -3.20 -5.25; Mo -5.71 -4.42 1.07; Mo -2.77 3.62 5.76; Mo 2.75 -0.50 -6.85; Mo -2.77 -0.70 6.84; Mo 2.75 3.83 -5.77; Mo 3.53 3.62 5.77; Mo -3.55 -0.49 -6.85; Mo 3.52 -0.70 6.85; Mo 4.33 1.67 -6.33; Mo 1.17 -2.65 -7.40; Mo -1.19 -2.86 7.39; Mo -1.98 -2.65 -7.40; Mo 1.96 -2.86 7.40; Mo -6.86 -4.33 -1.08; Mo 5.10 1.46 6.32; Mo -5.92 -3.40 5.24; Mo 0.37 1.99 8.48; Mo -0.38 2.24 -8.46; Mo -1.19 4.15 7.93; Mo -4.34 -2.87 7.40; Mo 1.20 0.04 -9.00; Mo 5.90 3.82 -5.76; Mo -1.20 -0.17 9.01; Mo -2.78 1.99 8.48; Mo 1.17 4.38 -7.94; Mo 1.96 4.15 7.93; Mo 2.77 2.24 -8.46; Mo -1.95 0.04 -9.00; Mo 1.95 -0.17 9.02; Mo -1.98 4.38 -7.94; Mo -5.14 -2.65 -7.40; Mo 3.52 1.99 8.48; Mo -3.53 2.24 -8.46; Mo 0.41 -2.32 9.54; Mo -0.46 -2.07 -9.60; Mo 4.35 0.04 -9.00; Mo -4.35 -0.17 9.02; Mo 4.32 4.38 -7.94; Mo 2.69 -2.08 -9.60; Mo -2.74 -2.32 9.54; Mo 5.11 4.16 7.92; Mo -3.61 -2.07 -9.60; Mo 1.10 -4.27 -10.06; Mo -1.26 2.54 10.68; Mo -0.26 0.64 -11.04; Mo -1.17 -4.52 10.07; Mo -2.05 -4.27 -10.06; Mo 1.27 2.78 -10.70; Mo 1.90 2.54 10.68; Mo 0.31 0.35 11.14; Mo -1.88 2.78 -10.70; Mo 1.99 -4.52 10.07; Mo 2.89 0.64 -11.04; Mo -5.90 -2.32 9.54; Mo -2.84 0.34 11.13; Mo -3.41 0.64 -11.04; Mo 3.46 0.34 11.14; Mo -4.32 -4.52 10.07; Mo 4.43 2.78 -10.70; Mo -1.09 -1.82 11.77; Mo 5.04 2.54 10.68; Mo 2.06 -1.82 11.77; Mo -5.20 -4.27 -10.06; Mo 0.86 -1.60 -12.00; Mo -2.29 -1.60 -12.00; Mo -4.24 -1.82 11.77; Mo -0.67 -3.80 -12.12; Mo 0.53 -3.96 12.12; Mo 2.48 -3.80 -12.12; Mo -2.62 -3.96 12.12; Mo -3.82 -3.80 -12.12; Mo -5.44 -1.60 -12.00; Mo -1.45 0.79 -13.17; Mo 1.70 0.79 -13.17; Mo 0.07 2.99 13.07; Mo -3.08 2.99 13.07; Mo 3.22 2.99 13.07; Mo -5.77 -3.96 12.12; Mo 4.85 0.79 -13.17"}, "run_times": ["relaxations with the learned potential PET-MAD, which propose the guest's sites, 3 runs (128 to 144 atoms): 79 to 160 s each on 16 vCPUs (AMD EPYC, Intel Xeon).", "r²SCAN relaxation, 13 runs (128 to 145 atoms): 177 to 1,571 s each on 8 vCPUs (AMD EPYC, Intel Xeon).", "r²SCAN single point, with a search for lower electronic states, in the DFT code, 2 runs (128 to 144 atoms): 340 to 1,396 s each on 16 vCPUs (AMD EPYC).", "r²SCAN single point, with a search for lower electronic states, in the DFT code, 8 runs (128 to 145 atoms): 45 to 86 s each on one H100.", "PBEsol stresses of the perfect crystal, for its lattice, in the DFT code (1 atoms): 5 s on 16 vCPUs (AMD EPYC).", "PBEsol single point, with a search for lower electronic states, in the DFT code, 2 runs (128 atoms): 23 to 25 s each on one H200.", "RPBE stresses of the perfect crystal, for its lattice, in the DFT code (1 atoms): 4 s on 16 vCPUs (AMD EPYC).", "RPBE single point, with a search for lower electronic states, in the DFT code, 5 runs (128 to 144 atoms): 21 to 35 s each on one H100.", "RPBE single point, with a search for lower electronic states, in the DFT code (128 atoms): 15 s on one H200.", "PBEsol single point, with a search for lower electronic states, in the DFT code, 3 runs (144 atoms): 24 to 33 s each on one H100.", "PBEsol single point, with a search for lower electronic states, in the DFT code (144 atoms): 487 s on 16 vCPUs (Intel Xeon).", "r²SCAN relaxation, in which at least one calculation stopped for want of memory: 581 s on 8 vCPUs (AMD EPYC).", "r²SCAN relaxation (144 atoms): 20 s on one H200.", "r²SCAN relaxation, 4 runs (144 to 145 atoms): 16 to 19 s each on one H100.", "r²SCAN single point, with a search for lower electronic states, in the DFT code (144 atoms): 78 s on one H200."]}